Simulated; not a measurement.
{"material": "F-43m TiPtGe(110) on I4/mmm SrO₂(001)", "family": "junctions of semiconductors and insulators", "design": {"substrate": "SrO2", "film": "TiPtGe", "fit": 1}, "method": "One abrupt interface between two stoichiometric slabs in vacuum, at 0 K, with the film strained to the substrate. Indices are on the axes of each space group's standard setting. Each crystal was relaxed beforehand in r²SCAN+rVV10 in VASP. The learned potential PET-MAD ranked its faces and endings, and with D3 chose the arrangement, and but for magnetic metals and some other magnets set the film's thinning and inner displacements and each slab's far face, which DFT holds as they are. r²SCAN+rVV10 in our DFT code (PAW, 480 eV, dipole correction) relaxed up to 6 Å on each side of the interface, and the same atoms of each slab alone, for up to three pairs of endings. The values are those of the pair with the highest work of separation less the cost of its two cuts, which is the potential's less what the bare slabs gain in DFT. Band edges are those of the unstrained bulk crystals in HSE06, plus any spin–orbit shift from r²SCAN in VASP, lined up by the atoms' potentials in each slab's middle, and followed to the interface along any field there.", "check_against_measurements": {"summary": "The valence offsets were compared with published measurements on 103 pairs, whatever face was measured, and the conduction offsets on 40, many of them derived from measured gaps. They were 0.91 and 0.93 eV off (root mean square). Half of the valence offsets were within 0.38 eV, but 19 missed by over 1 eV, and the worst by 3.9 eV. Sorted afterwards, those with a face that is said to be made neutral by a partly filled plane, or with a warning of a field, did no better than predicting no change, and those with a gap of over 6 eV were about 1.2 eV off. The work and the dipole are unchecked. About a fifth of the library was added after this comparison: most of its magnets, ordered alloys and semimetals, every crystal of over 24 atoms, and those with Pr, Nd or a noble gas.", "properties": {"valence offset": {"bar": "missed, with a mean error in a change of 0.92 eV, against a bar of 0.35 and 1.76 for predicting no change", "least_change_taken_as_resolved": "0.95 eV"}, "conduction offset": {"bar": "missed, with a mean error in a change of 0.70 eV, against a bar of 0.35 and 1.42 for predicting no change", "least_change_taken_as_resolved": "0.95 eV"}}}, "known_limit": "Our DFT code often warns that a k-mesh, which is shifted off Γ, lacks the crystal's symmetry. For 107 bulk crystals with that warning, the HSE06 gaps were within 0.1 eV of VASP's. Its effect on the slabs is untested.", "warnings": ["Nothing tests how far the two crystals would react in time, or whether this interface could be grown. Other faces, endings or oxygen contents can give very different values."], "caution": "Some of these results are doubtful; see the notes after them.", "substrate": {"formula": "SrO2", "space_group": "I4/mmm", "lattice_lengths_A": [3.532, 3.532, 6.64], "face": "(001)", "cells_in_the_ending": 1, "outer_planes_before_relaxing": "O, Sr at 0.7 Å, O at 1.5 Å", "on_the_relaxed_bare_face": "each element's outermost atom lies at a depth of 0.0 Å for O and 0.8 Å for Sr", "hse06_gap_eV": 4.7, "r2scan_rvv10_gap_without_spin_orbit_coupling_eV": 3.46, "spin_orbit_coupling_included": true, "bare_ionisation_energy_eV": 5.97, "bare_electron_affinity_eV": 1.27}, "film": {"formula": "TiPtGe", "space_group": "F-43m", "lattice_lengths_A": [5.937, 5.937, 5.937], "face": "(110)", "cells_in_the_ending": 1, "outer_planes_before_relaxing": "TiPtGe, TiPtGe at 2.1 Å", "on_the_relaxed_bare_face": "each element's outermost atom lies at a depth of 0.0 Å for Ge, 0.1 Å for Ti and 0.2 Å for Pt", "note": "The lattice lengths are the unstrained crystal's, and the bare levels the strained film's.", "hse06_gap_eV": 1.5, "r2scan_rvv10_gap_without_spin_orbit_coupling_eV": 1.1, "spin_orbit_coupling_included": true, "bare_ionisation_energy_eV": 4.78, "bare_electron_affinity_eV": 3.27}, "fit": "3 cells of TiPtGe(110) on 6 of SrO₂(001), with [1-1-2] along [100], in 74.8 Å² and 207 atoms; the film is strained by +3.0% and −2.9% in the plane and +0.1% along its normal", "values": {"valence_offset_eV": 2.33, "conduction_offset_eV": -0.87, "work_of_separation_J_per_m2": 4.88, "shortest_distance_across_A": 1.79, "interface_dipole_eV": 1.14, "alignment": "straddling (type I), with the lower conduction edge in TiPtGe and the higher valence edge in TiPtGe"}, "standard_errors": {}, "definitions": {"valence_offset_eV": "The film's valence edge less the substrate's.", "conduction_offset_eV": "The film's conduction edge less the substrate's.", "work_of_separation_J_per_m2": "The energy to part the interface into two relaxed slabs, with the film still strained.", "shortest_distance_across_A": "The shortest distance between an atom of the substrate and one of the film.", "interface_dipole_eV": "How far joining raises the film's levels against the substrate's, from where a common vacuum level puts them."}, "search": ["the learned potential PET-MAD, with D3's dispersion, relaxed 32 placings, and has a work of separation of 4.84 J/m² for this one", "SrO₂ ends, before relaxing and in one cell of its face, in O, Sr at 0.7 Å, O at 1.5 Å", "TiPtGe ends, before relaxing and in one cell of its face, in TiPtGe, TiPtGe at 2.1 Å"], "other_endings": [], "bonding": "shortest distance across 1.79 Å (Ti–O, the film's atom first); contacts within 1.17 times their covalent radii and 0.7 Å of both atoms' shortest: Ti–O 12.0 per nm² at 1.79–1.96 Å, Ge–O 2.7 per nm² at 1.87–1.88 Å, Pt–O 2.7 per nm² at 2.21–2.22 Å, Ge–Sr 1.3 per nm² at 3.68 Å", "structure": {"cell_A": [[7.063, 0.0, 0.0], [0.0, 10.595, 0.0], [0.0, 0.0, 56.0]], "symbols": "O Sr O O Sr O O Sr O O Sr O O Sr O O Sr O O Sr O O Sr O O Sr O O Sr O O Sr O O Sr O O Sr O O Sr O O Sr O O Sr O O Sr O O Sr O O Sr O O Sr O O Sr O O Sr O O Sr O O Sr O O Sr O O Sr O O Sr O O Sr O O Sr O O Sr O O Sr O O Sr O O Sr O O Sr O O Sr O O Sr O Ti Pt Ge Ti Pt Ge Ti Pt Ge Ti Pt Ge Ti Pt Ge Ti Pt Ge Ti Pt Ge Ti Pt Ge Ti Pt Ge Ti Pt Ge Ti Pt Ge Ti Pt Ge Ti Pt Ge Ti Pt Ge Ti Pt Ge Ti Pt Ge Ti Pt Ge Ti Pt Ge Ti Pt Ge Ti Pt Ge Ti Pt Ge Ti Pt Ge Ti Pt Ge Ti Pt Ge Ti Pt Ge Ti Pt Ge Ti Pt Ge Ti Pt Ge Ti Pt Ge Ti Pt Ge Ti Pt Ge Ti Pt Ge Ti Pt Ge", "substrate_atoms": 108, "positions_from_the_learned_potential_A": [[3.53, 3.52, 7.19], [1.76, 1.76, 7.98], [3.53, 3.53, 8.69], [1.76, 1.77, 10.54], [7.06, 0.0, 11.29], [1.77, 1.77, 12.03], [0.0, 0.0, 13.85], [1.77, 1.77, 14.6], [0.0, 0.0, 15.35], [1.77, 1.77, 17.17], [0.0, 0.0, 17.92], [1.77, 1.77, 18.67], [0.0, 0.0, 20.49], [1.74, 1.75, 21.27], [7.0, 10.43, 21.97], [1.67, 1.74, 23.83], [0.13, 0.0, 24.37], [6.81, 1.26, 26.39], [3.53, 7.06, 7.19], [1.76, 5.29, 7.98], [3.53, 7.06, 8.69], [1.76, 5.3, 10.54], [7.06, 3.53, 11.29], [1.77, 5.3, 12.03], [0.0, 3.53, 13.85], [1.77, 5.3, 14.6], [0.0, 3.53, 15.35], [1.77, 5.3, 17.17], [0.0, 3.53, 17.92], [1.77, 5.3, 18.67], [0.0, 3.53, 20.49], [1.76, 5.29, 21.14], [7.03, 3.69, 22.0], [1.78, 5.23, 24.09], [7.06, 3.27, 24.61], [1.69, 5.72, 25.56], [3.53, 10.59, 7.19], [1.76, 8.82, 7.98], [3.53, 10.59, 8.69], [1.76, 8.83, 10.54], [7.06, 7.06, 11.29], [1.77, 8.83, 12.03], [0.0, 7.06, 13.85], [1.77, 8.83, 14.6], [0.0, 7.06, 15.35], [1.77, 8.83, 17.17], [0.0, 7.06, 17.92], [1.77, 8.83, 18.67], [0.0, 7.06, 20.49], [1.79, 8.83, 21.3], [6.95, 7.02, 21.98], [1.86, 8.73, 23.95], [0.18, 7.21, 24.38], [0.04, 7.92, 26.67], [7.06, 3.52, 7.19], [5.29, 1.76, 7.98], [7.06, 3.53, 8.69], [5.29, 1.77, 10.54], [3.53, 0.0, 11.29], [5.3, 1.77, 12.03], [3.53, 0.0, 13.85], [5.3, 1.77, 14.6], [3.53, 0.0, 15.35], [5.3, 1.77, 17.17], [3.53, 0.0, 17.92], [5.3, 1.77, 18.67], [3.53, 0.0, 20.49], [5.31, 1.77, 21.36], [3.6, 10.49, 21.97], [5.27, 1.78, 23.91], [3.51, 0.03, 24.4], [2.27, 0.37, 26.5], [7.06, 7.06, 7.19], [5.29, 5.29, 7.98], [7.06, 7.06, 8.69], [5.29, 5.3, 10.54], [3.53, 3.53, 11.29], [5.3, 5.3, 12.03], [3.53, 3.53, 13.85], [5.3, 5.3, 14.6], [3.53, 3.53, 15.35], [5.3, 5.3, 17.17], [3.53, 3.53, 17.92], [5.3, 5.3, 18.67], [3.53, 3.53, 20.49], [5.31, 5.28, 21.0], [3.56, 3.68, 21.97], [4.21, 4.71, 25.98], [3.41, 3.22, 24.3], [1.91, 3.28, 26.66], [7.06, 10.59, 7.19], [5.29, 8.82, 7.98], [7.06, 10.59, 8.69], [5.29, 8.83, 10.54], [3.53, 7.06, 11.29], [5.3, 8.83, 12.03], [3.53, 7.06, 13.85], [5.3, 8.83, 14.6], [3.53, 7.06, 15.35], [5.3, 8.83, 17.17], [3.53, 7.06, 17.92], [5.3, 8.83, 18.67], [3.53, 7.06, 20.49], [5.29, 8.84, 21.0], [3.67, 7.0, 21.99], [5.29, 8.99, 25.02], [3.5, 7.06, 24.45], [4.38, 7.21, 26.68], [2.7, 5.12, 48.72], [0.34, 4.22, 48.65], [5.04, 3.28, 48.81], [6.25, 5.13, 46.69], [3.87, 4.22, 46.65], [3.88, 6.8, 46.65], [2.72, 5.11, 44.56], [0.35, 4.2, 44.58], [5.05, 3.28, 44.56], [6.25, 5.11, 42.48], [3.88, 4.21, 42.48], [3.86, 6.82, 42.48], [2.71, 5.11, 40.38], [0.35, 4.21, 40.38], [5.04, 3.29, 40.38], [6.25, 5.11, 38.28], [3.88, 4.21, 38.28], [3.86, 6.82, 38.28], [2.71, 5.11, 36.17], [0.35, 4.21, 36.18], [5.04, 3.29, 36.18], [6.25, 5.11, 34.07], [3.88, 4.21, 34.07], [3.86, 6.82, 34.07], [2.72, 5.1, 31.97], [0.34, 4.19, 31.99], [5.03, 3.28, 31.98], [6.23, 5.18, 29.94], [3.87, 4.21, 29.83], [3.92, 6.78, 29.99], [2.91, 4.93, 27.13], [0.34, 4.34, 27.99], [5.28, 3.22, 28.05], [5.06, 8.66, 48.72], [2.69, 7.75, 48.65], [0.33, 6.81, 48.81], [1.54, 8.66, 46.69], [6.23, 7.75, 46.65], [6.24, 10.34, 46.65], [5.07, 8.65, 44.56], [2.71, 7.73, 44.58], [0.34, 6.81, 44.56], [1.54, 8.64, 42.48], [6.23, 7.74, 42.48], [6.22, 10.35, 42.48], [5.07, 8.64, 40.38], [2.7, 7.74, 40.38], [0.33, 6.82, 40.38], [1.54, 8.64, 38.28], [6.23, 7.74, 38.28], [6.22, 10.35, 38.28], [5.07, 8.64, 36.17], [2.7, 7.74, 36.18], [0.33, 6.82, 36.18], [1.54, 8.64, 34.07], [6.23, 7.74, 34.07], [6.22, 10.35, 34.07], [5.07, 8.67, 31.98], [2.7, 7.73, 32.0], [0.34, 6.81, 32.03], [1.56, 8.66, 29.93], [6.26, 7.75, 29.96], [6.28, 10.32, 29.84], [5.42, 8.63, 26.83], [2.83, 7.71, 28.02], [0.61, 6.8, 28.07], [0.35, 1.59, 48.72], [5.05, 0.68, 48.65], [2.68, 10.34, 48.81], [3.89, 1.6, 46.69], [1.52, 0.68, 46.65], [1.53, 3.27, 46.65], [0.37, 1.58, 44.56], [5.06, 0.67, 44.58], [2.69, 10.35, 44.56], [3.89, 1.58, 42.48], [1.52, 0.67, 42.48], [1.51, 3.29, 42.48], [0.36, 1.58, 40.38], [5.06, 0.67, 40.38], [2.68, 10.35, 40.38], [3.89, 1.58, 38.28], [1.52, 0.67, 38.28], [1.51, 3.29, 38.28], [0.36, 1.58, 36.17], [5.06, 0.67, 36.18], [2.68, 10.35, 36.18], [3.89, 1.58, 34.07], [1.52, 0.67, 34.07], [1.51, 3.29, 34.07], [0.38, 1.56, 31.95], [5.08, 0.67, 31.95], [2.69, 10.37, 31.98], [3.94, 1.59, 29.88], [1.59, 0.7, 29.8], [1.53, 3.3, 29.92], [1.2, 1.63, 27.31], [5.21, 0.76, 27.84], [3.09, 10.18, 28.01]], "relaxed_positions_A": [[3.53, 3.52, 7.19], [1.76, 1.76, 7.98], [3.53, 3.53, 8.69], [1.76, 1.77, 10.54], [7.06, 0.0, 11.29], [1.77, 1.77, 12.03], [0.0, 0.0, 13.85], [1.77, 1.77, 14.6], [0.0, 0.0, 15.35], [1.77, 1.77, 17.17], [0.0, 0.0, 17.92], [1.77, 1.77, 18.67], [0.0, 0.0, 20.49], [1.74, 1.76, 21.32], [6.98, 10.47, 21.98], [1.73, 1.76, 23.76], [0.12, 0.14, 24.48], [7.52, 1.72, 26.41], [3.53, 7.06, 7.19], [1.76, 5.29, 7.98], [3.53, 7.06, 8.69], [1.76, 5.3, 10.54], [7.06, 3.53, 11.29], [1.77, 5.3, 12.03], [0.0, 3.53, 13.85], [1.77, 5.3, 14.6], [0.0, 3.53, 15.35], [1.77, 5.3, 17.17], [0.0, 3.53, 17.92], [1.77, 5.3, 18.67], [0.0, 3.53, 20.49], [1.76, 5.3, 21.23], [7.0, 3.68, 21.98], [1.69, 5.3, 23.73], [6.99, 3.42, 24.57], [1.74, 5.5, 25.22], [3.53, 10.59, 7.19], [1.76, 8.82, 7.98], [3.53, 10.59, 8.69], [1.76, 8.83, 10.54], [7.06, 7.06, 11.29], [1.77, 8.83, 12.03], [0.0, 7.06, 13.85], [1.77, 8.83, 14.6], [0.0, 7.06, 15.35], [1.77, 8.83, 17.17], [0.0, 7.06, 17.92], [1.77, 8.83, 18.67], [0.0, 7.06, 20.49], [1.76, 8.83, 21.41], [6.91, 7.07, 21.97], [1.78, 8.79, 23.94], [0.11, 7.1, 24.41], [0.24, 8.03, 26.69], [7.06, 3.52, 7.19], [5.29, 1.76, 7.98], [7.06, 3.53, 8.69], [5.29, 1.77, 10.54], [3.53, 0.0, 11.29], [5.3, 1.77, 12.03], [3.53, 0.0, 13.85], [5.3, 1.77, 14.6], [3.53, 0.0, 15.35], [5.3, 1.77, 17.17], [3.53, 0.0, 17.92], [5.3, 1.77, 18.67], [3.53, 0.0, 20.49], [5.31, 1.77, 21.43], [3.61, 10.49, 21.96], [5.29, 1.77, 23.92], [3.51, 0.08, 24.36], [3.07, 0.93, 26.59], [7.06, 7.06, 7.19], [5.29, 5.29, 7.98], [7.06, 7.06, 8.69], [5.29, 5.3, 10.54], [3.53, 3.53, 11.29], [5.3, 5.3, 12.03], [3.53, 3.53, 13.85], [5.3, 5.3, 14.6], [3.53, 3.53, 15.35], [5.3, 5.3, 17.17], [3.53, 3.53, 17.92], [5.3, 5.3, 18.67], [3.53, 3.53, 20.49], [5.3, 5.28, 21.03], [3.58, 3.66, 21.96], [4.98, 5.04, 25.14], [3.38, 3.35, 24.31], [2.98, 3.71, 26.82], [7.06, 10.59, 7.19], [5.29, 8.82, 7.98], [7.06, 10.59, 8.69], [5.29, 8.83, 10.54], [3.53, 7.06, 11.29], [5.3, 8.83, 12.03], [3.53, 7.06, 13.85], [5.3, 8.83, 14.6], [3.53, 7.06, 15.35], [5.3, 8.83, 17.17], [3.53, 7.06, 17.92], [5.3, 8.83, 18.67], [3.53, 7.06, 20.49], [5.3, 8.85, 21.02], [3.67, 7.06, 21.98], [5.31, 8.95, 25.04], [3.44, 7.13, 24.45], [4.56, 7.01, 26.8], [3.27, 5.69, 48.77], [0.9, 4.78, 48.7], [5.6, 3.84, 48.87], [6.81, 5.7, 46.74], [4.44, 4.78, 46.7], [4.45, 7.37, 46.7], [3.29, 5.68, 44.62], [0.92, 4.77, 44.64], [5.61, 3.85, 44.62], [6.81, 5.68, 42.53], [4.44, 4.77, 42.53], [4.43, 7.39, 42.53], [3.28, 5.68, 40.43], [0.91, 4.77, 40.43], [5.6, 3.86, 40.43], [6.81, 5.68, 38.33], [4.44, 4.77, 38.33], [4.43, 7.39, 38.33], [3.28, 5.68, 36.23], [0.91, 4.77, 36.23], [5.6, 3.86, 36.23], [6.81, 5.68, 34.13], [4.44, 4.77, 34.13], [4.43, 7.39, 34.13], [3.28, 5.68, 32.01], [0.93, 4.76, 32.02], [5.62, 3.85, 32.05], [6.86, 5.69, 29.89], [4.5, 4.75, 29.93], [4.52, 7.3, 30.08], [4.3, 5.08, 26.85], [1.17, 4.78, 27.99], [6.04, 3.7, 28.12], [5.62, 9.22, 48.77], [3.26, 8.31, 48.7], [0.89, 7.38, 48.87], [2.1, 9.23, 46.74], [6.79, 8.31, 46.7], [6.8, 10.9, 46.7], [5.64, 9.21, 44.62], [3.27, 8.3, 44.64], [0.9, 7.38, 44.62], [2.1, 9.21, 42.53], [6.8, 8.3, 42.53], [6.78, 10.92, 42.53], [5.63, 9.21, 40.43], [3.27, 8.3, 40.43], [0.89, 7.39, 40.43], [2.1, 9.21, 38.33], [6.8, 8.3, 38.33], [6.78, 10.92, 38.33], [5.63, 9.21, 36.23], [3.27, 8.3, 36.23], [0.89, 7.39, 36.23], [2.1, 9.21, 34.13], [6.8, 8.3, 34.13], [6.78, 10.92, 34.13], [5.6, 9.25, 32.05], [3.25, 8.3, 32.05], [0.89, 7.36, 32.06], [2.09, 9.25, 29.96], [6.78, 8.3, 30.01], [6.88, 10.84, 29.97], [5.6, 8.64, 26.81], [3.32, 8.31, 28.1], [1.14, 7.28, 28.16], [0.91, 2.16, 48.77], [5.61, 1.25, 48.7], [3.25, 10.91, 48.87], [4.46, 2.16, 46.74], [2.08, 1.25, 46.7], [2.09, 3.84, 46.7], [0.93, 2.15, 44.62], [5.63, 1.24, 44.64], [3.26, 10.91, 44.62], [4.46, 2.15, 42.53], [2.09, 1.24, 42.53], [2.07, 3.86, 42.53], [0.92, 2.15, 40.43], [5.62, 1.24, 40.43], [3.25, 10.92, 40.43], [4.46, 2.15, 38.33], [2.09, 1.24, 38.33], [2.07, 3.86, 38.33], [0.92, 2.15, 36.23], [5.62, 1.24, 36.23], [3.25, 10.92, 36.23], [4.46, 2.15, 34.13], [2.09, 1.24, 34.13], [2.07, 3.86, 34.13], [0.95, 2.13, 31.98], [5.64, 1.25, 32.02], [3.26, 10.93, 32.04], [4.58, 2.16, 29.89], [2.21, 1.23, 29.84], [2.18, 3.79, 30.02], [1.9, 2.16, 27.36], [5.97, 1.2, 27.9], [3.84, 10.69, 28.08]], "largest_force_eV_per_A": 0.045}, "notes_on_the_results": {"warnings": ["Alone, the slab of TiPtGe has states deep in its gap, as a face that isn't fully reconstructed does. Its bare levels, the dipole and the work may therefore be far from a real surface's, and so may the line-up where the crystals hardly bond.", "The joined cell has rearranged, moving an atom of O in SrO₂ by 3.2 Å and an atom of Ti in TiPtGe by 1.5 Å, and another search could end elsewhere.", "The crystals have begun to react or mix, and the values include that. These atoms have lost at least half of their shortest bonds to their own crystal, and are bonded to the other: 7 O of SrO₂ (from O to Ti) and 2 Ti of TiPtGe (from Pt to O)."]}, "run_times": ["structure search with the learned potential PET-MAD and D3 (207 atoms): 540 s on 16 vCPUs (Intel Xeon).", "r²SCAN+rVV10 potentials and edges of a bulk crystal in our DFT code, 2 runs (3 atoms): 5 to 7 s each on 16 vCPUs (AMD EPYC, Intel Xeon).", "HSE06 band edges of a bulk crystal in our DFT code, 2 runs (3 atoms): 8 s each on 16 vCPUs (AMD EPYC, Intel Xeon).", "r²SCAN+rVV10 relaxation of a slab in our DFT code, 4 runs (99 to 207 atoms): 118 to 3,300 s each on 16 vCPUs (Intel Xeon).", "r²SCAN+rVV10 single point of a slab in our DFT code, 3 runs (99 to 207 atoms): 93 to 459 s each on 16 vCPUs (Intel Xeon)."]}